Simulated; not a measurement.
{"formula": "Ag2CrO4", "space_group": "Fd-3m", "property": "Bader charges", "method": {"name": "r²SCAN, with Bader's analysis of the density", "program": "our DFT code", "known_error": "In our tests on over 100 crystals, our DFT code's and VASP's mean charges of an element differed by 0.01 e in the median, and by about 0.3 e at most, in perchlorates, where our DFT code's match a calculation with all the electrons."}, "notes": ["A Bader charge is not an oxidation state: in a salt it's usually smaller, and in an alloy it also counts how the atoms share the space.", "Our own script averages the atoms' charges, and gives any maximum of the density on a bond between two like atoms of a non-metal or metalloid to those atoms.", "The remaining notes are on the crystal's structure and ground state.", "The gap in r²SCAN is typically 20 to 30% too narrow, by our tests."], "structure": {"origin_choice": 2, "cell": {"a": 8.991}, "sites": [["Ag", "16c", 0, 0, 0], ["Cr", "8b", 0.375, 0.375, 0.375], ["O", "32e", 0.2686, 0.2686, 0.2686]], "relaxed_in": "r²SCAN", "starting_structure": "a guess, made by putting other elements into another crystal's structure, and relaxing or resizing it with learned potentials"}, "values": {"mean_charges_e": {"Ag": 0.8, "Cr": 2.17, "O": -0.94}, "mean_basin_volumes_Å3": {"Ag": 16.0, "Cr": 7.3, "O": 12.9}}, "ground_state": {"method": "r²SCAN", "program": "our DFT code", "energy_above_hull_meV_per_atom": 0, "magnetic_order": "none"}, "run_times": {"this_property": ["Our DFT code, r²SCAN single point with Bader charges (14 atoms, 6×6×6 k-mesh): 13 s on 4 vCPUs (AMD EPYC)."]}}